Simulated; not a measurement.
{"formula": "LaMoB3", "space_group": "P2_1/m", "property": "orbital make-up of the electronic states", "method": {"name": "r²SCAN, with Löwdin's projections of the states", "program": "our DFT code", "known_error": "In our tests on 61 crystals, our DFT code and VASP agreed within 0.05 eV on a centre and 1 point on a share nine times in ten, but another choice of orbitals often changes a share by 10 to 60% of itself, and typically moves a centre by 0.1 eV, or by 0.3 for an early metal's d and 0.7 for a metal's p."}, "notes": ["Our DFT code projects the states on free atoms' orbitals, made orthogonal by Löwdin's method, and our own script averages over energy, so counts and shares are approximate.", "A shell's centre is the mean energy of the middle 80% of its filled states, over all its element's atoms, and its marks are the means around their 10% and 90% points. Its count includes its share of the bonds, so a formally empty shell has one too.", "Energies are from the Fermi level, and states are counted down to −12 eV, or −17 for La 5d, Mo 4d and B 2p. A shell may have gaps between its marks, so its centre is a mean and needn't be a level. Weight in a distant band can pull a mark far out, and the centre too.", "Densities of states are of both spins, and are converged to about 5%, except beside narrow peaks and in dips. Those at the Fermi level are averaged over about 0.1 eV, so beside a steep edge they take in its tail.", "The rest of the states lies in shells that aren't named, such as most elements' outer s, or in no orbital, as between the atoms. Most metals' empty p shells aren't projected on, so their neighbours' counts and shares take in part of that weight.", "The d shell of La is wide enough to take in part of the neighbours' states, so its weight in the filled states and at the Fermi level can be too high.", "The f shell of La is empty in the free atom, so its count is mixed in from other states, and its weight in the filled states and at the Fermi level depends much on the projection."], "structure": {"cell": {"a": 5.671, "b": 3.175, "c": 7.051, "beta": 105.76}, "sites": [["La", "2e", 0.1507, 0.25, 0.1931], ["Mo", "2e", 0.3216, 0.25, 0.7091], ["B", "2e", 0.5633, 0.25, 0.0321], ["B", "2e", 0.5872, 0.25, 0.506], ["B", "2e", 0.9185, 0.25, 0.5056]], "relaxed_in": "r²SCAN", "starting_structure": "a guess, made by putting other elements into another crystal's structure, and relaxing or resizing it with learned potentials"}, "values": {"filled_shells": {"La 5d": {"electrons_per_atom": 2.3, "centre_eV": -3.11, "lower_mark_eV": -9.5, "upper_mark_eV": -0.5}, "La 4f": {"electrons_per_atom": 0.2, "centre_eV": -1.83, "lower_mark_eV": -6.1, "upper_mark_eV": -0.2}, "Mo 4d": {"electrons_per_atom": 5.1, "centre_eV": -3.13, "lower_mark_eV": -7.6, "upper_mark_eV": -0.6}, "B 2p": {"electrons_per_atom": 2.4, "centre_eV": -4.59, "lower_mark_eV": -9.2, "upper_mark_eV": -1.8}}, "states_at_the_fermi_level_per_eV_per_atom": 0.34, "mean_states_per_eV_per_atom_in_ranges_from_the_fermi_level": {"−1.5 to 0 eV": 0.34, "−0.3 to 0 eV": 0.37, "0 to 0.3 eV": 0.33, "0 to 1.5 eV": 0.38}, "shares_at_the_fermi_level_percent": {"Mo 4d": 44, "La 5d": 26, "B 2p": 16, "La 4f": 9, "the rest": 6}, "states_at_the_fermi_level_per_eV_per_atom_of_its_element": {"La 5d": 0.44, "La 4f": 0.15, "Mo 4d": 0.74, "B 2p": 0.088}}, "ground_state": {"method": "r²SCAN", "program": "our DFT code", "energy_above_hull_meV_per_atom": 73, "magnetic_order": "none"}, "notes_on_the_results": {"notes": ["Within 1.5 eV of the Fermi level the density of states, per eV and atom and averaged over about 0.1 eV, is highest (0.52) at +0.70 eV. Within 1.5 eV of the Fermi level it is lowest (0.21) at −1.40 eV."]}, "run_times": {"this_property": ["Our DFT code, r²SCAN single point with density of states (10 atoms, 462 k-points, 2,520-point k-mesh for the density of states): 30 s on 16 vCPUs (AMD EPYC)."]}}